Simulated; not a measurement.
{"series": "The (100) films of TaAs (TaAs type)", "what_changes": "the thickness", "about": "These values are gathered from the members' own records, and the series may have further members that aren't given here. A pair of members is compared in the methods that have both. The methods disagree on it if two put it in opposite orders, each by more than any stated margin, and it's otherwise too close to tell if one is within that margin. Signs are counted likewise. A percentage is null where the mean size is within the margin. Agreement between methods doesn't show that they're right.", "quantities": [{"quantity": "the ballistic conductance per area along [010], in 1/(fΩ m²)", "methods_and_checks": ["Plane-wave DFT in VASP, for perfect, free-standing cuts through the crystal, relaxed in r²SCAN in their shortest repeat, and scaled to each other method's lattice. PBEsol+SOC has spin–orbit coupling. Sizes are nominal. The ballistic conductance counts the open channels at 300 K, and isn't a resistivity. It hasn't been checked against measurements."], "members": [{"member": "0.52 nm, of Ta6As6", "note": "In PBEsol+SOC the conductance changes by over half within 0.1 eV of the chemical potential, so a small error in the levels would move it much.", "r²SCAN": 0.388, "PBEsol": 0.48, "RPBE": 0.436, "PBEsol+SOC": 0.297}, {"member": "0.69 nm, of Ta8As8", "note": "In r²SCAN, PBEsol, RPBE and PBEsol+SOC the conductance changes by over half within 0.1 eV of the chemical potential, so a small error in the levels would move it much.", "r²SCAN": 0.103, "PBEsol": 0.245, "RPBE": 0.174, "PBEsol+SOC": 0.196}, {"member": "1.21 nm, of Ta14As14", "note": "It has moments in r²SCAN, unlike the bulk in these runs. r²SCAN tends to overestimate a metal's moments, so they may be too large or spurious. The methods differ by over half on the largest moment, which is part of their spread.", "r²SCAN": 0.172, "PBEsol": 0.223, "RPBE": 0.187, "PBEsol+SOC": 0.199}, {"member": "1.72 nm, of Ta20As20", "note": "In r²SCAN and RPBE the conductance changes by over half within 0.1 eV of the chemical potential, so a small error in the levels would move it much.", "r²SCAN": 0.113, "PBEsol": 0.137, "RPBE": 0.122, "PBEsol+SOC": 0.121}], "agreement": {"margin": 0.001, "all methods": {"on_each_member's_sign": {"agree": 4, "disagree": 0}, "on_each_pair's_order": {"agree": 4, "disagree": 2}}, "PBEsol against r²SCAN": {"on_each_member's_sign": {"agree": 4, "disagree": 0}, "on_each_pair's_order": {"agree": 4, "disagree": 2}, "mean_difference": 0.0772, "mean_absolute_difference_as_percent_of_the_mean_size": 39.8, "mean_absolute_difference_in_changes_between_members_as_percent_of_their_mean_size": 43.2}, "RPBE against r²SCAN": {"on_each_member's_sign": {"agree": 4, "disagree": 0}, "on_each_pair's_order": {"agree": 5, "disagree": 1}, "mean_difference": 0.0357, "mean_absolute_difference_as_percent_of_the_mean_size": 18.4, "mean_absolute_difference_in_changes_between_members_as_percent_of_their_mean_size": 24.0}, "PBEsol+SOC against r²SCAN": {"on_each_member's_sign": {"agree": 4, "disagree": 0}, "on_each_pair's_order": {"agree": 5, "disagree": 1}, "mean_difference": 0.00925, "mean_absolute_difference_as_percent_of_the_mean_size": 28.2, "mean_absolute_difference_in_changes_between_members_as_percent_of_their_mean_size": 62.5}}}, {"quantity": "the ballistic conductance per area along [001], in 1/(fΩ m²)", "methods_and_checks": ["Plane-wave DFT in VASP, for perfect, free-standing cuts through the crystal, relaxed in r²SCAN in their shortest repeat, and scaled to each other method's lattice. PBEsol+SOC has spin–orbit coupling. Sizes are nominal. The ballistic conductance counts the open channels at 300 K, and isn't a resistivity. It hasn't been checked against measurements."], "members": [{"member": "0.52 nm, of Ta6As6", "note": "In PBEsol+SOC the conductance changes by over half within 0.1 eV of the chemical potential, so a small error in the levels would move it much.", "r²SCAN": 0.181, "PBEsol": 0.206, "RPBE": 0.192, "PBEsol+SOC": 0.196}, {"member": "0.69 nm, of Ta8As8", "note": "In r²SCAN, PBEsol, RPBE and PBEsol+SOC the conductance changes by over half within 0.1 eV of the chemical potential, so a small error in the levels would move it much.", "r²SCAN": 0.0658, "PBEsol": 0.131, "RPBE": 0.0974, "PBEsol+SOC": 0.107}, {"member": "1.21 nm, of Ta14As14", "note": "It has moments in r²SCAN, unlike the bulk in these runs. r²SCAN tends to overestimate a metal's moments, so they may be too large or spurious. The methods differ by over half on the largest moment, which is part of their spread.", "r²SCAN": 0.102, "PBEsol": 0.128, "RPBE": 0.111, "PBEsol+SOC": 0.102}, {"member": "1.72 nm, of Ta20As20", "note": "In r²SCAN and RPBE the conductance changes by over half within 0.1 eV of the chemical potential, so a small error in the levels would move it much.", "r²SCAN": 0.0568, "PBEsol": 0.0746, "RPBE": 0.0644, "PBEsol+SOC": 0.0796}], "agreement": {"margin": 0.0006, "all methods": {"on_each_member's_sign": {"agree": 4, "disagree": 0}, "on_each_pair's_order": {"agree": 5, "disagree": 1}}, "PBEsol against r²SCAN": {"on_each_member's_sign": {"agree": 4, "disagree": 0}, "on_each_pair's_order": {"agree": 5, "disagree": 1}, "mean_difference": 0.0335, "mean_absolute_difference_as_percent_of_the_mean_size": 33.0, "mean_absolute_difference_in_changes_between_members_as_percent_of_their_mean_size": 35.0}, "RPBE against r²SCAN": {"on_each_member's_sign": {"agree": 4, "disagree": 0}, "on_each_pair's_order": {"agree": 6, "disagree": 0}, "mean_difference": 0.0148, "mean_absolute_difference_as_percent_of_the_mean_size": 14.6, "mean_absolute_difference_in_changes_between_members_as_percent_of_their_mean_size": 18.1}, "PBEsol+SOC against r²SCAN": {"on_each_member's_sign": {"agree": 4, "disagree": 0}, "on_each_pair's_order": {"agree": 5, "disagree": 1}, "mean_difference": 0.0198, "mean_absolute_difference_as_percent_of_the_mean_size": 19.5, "mean_absolute_difference_in_changes_between_members_as_percent_of_their_mean_size": 32.1}}}, {"quantity": "the excess energy over the bulk and any surplus element, for the nominal surface, as a mean of both faces, in J/m²", "methods_and_checks": ["Plane-wave DFT in VASP, for perfect, free-standing cuts through the crystal, relaxed in r²SCAN in their shortest repeat, and scaled to each other method's lattice. PBEsol+SOC has spin–orbit coupling. Sizes are nominal. The ballistic conductance counts the open channels at 300 K, and isn't a resistivity. It hasn't been checked against measurements."], "members": [{"member": "0.52 nm, of Ta6As6", "note": "In PBEsol+SOC the conductance changes by over half within 0.1 eV of the chemical potential, so a small error in the levels would move it much.", "r²SCAN": 2.46, "PBEsol": 2.6, "RPBE": 2.08}, {"member": "0.69 nm, of Ta8As8", "note": "In r²SCAN, PBEsol, RPBE and PBEsol+SOC the conductance changes by over half within 0.1 eV of the chemical potential, so a small error in the levels would move it much.", "r²SCAN": 2.34, "PBEsol": 2.49, "RPBE": 1.97}, {"member": "1.21 nm, of Ta14As14", "note": "It has moments in r²SCAN, unlike the bulk in these runs. r²SCAN tends to overestimate a metal's moments, so they may be too large or spurious. The methods differ by over half on the largest moment, which is part of their spread.", "r²SCAN": 2.41, "PBEsol": 2.57, "RPBE": 2.04}, {"member": "1.72 nm, of Ta20As20", "note": "In r²SCAN and RPBE the conductance changes by over half within 0.1 eV of the chemical potential, so a small error in the levels would move it much.", "r²SCAN": 2.41, "PBEsol": 2.57, "RPBE": 2.03}], "agreement": {"margin": 0.03, "all methods": {"on_each_member's_sign": {"agree": 4, "disagree": 0}, "on_each_pair's_order": {"agree": 3, "disagree": 0, "too_close_to_tell": 3}}, "PBEsol against r²SCAN": {"on_each_member's_sign": {"agree": 4, "disagree": 0}, "on_each_pair's_order": {"agree": 3, "disagree": 0, "too_close_to_tell": 3}, "mean_difference": 0.152, "mean_absolute_difference_as_percent_of_the_mean_size": 6.3, "mean_absolute_difference_in_changes_between_members_as_percent_of_their_mean_size": 19.4}, "RPBE against r²SCAN": {"on_each_member's_sign": {"agree": 4, "disagree": 0}, "on_each_pair's_order": {"agree": 5, "disagree": 0, "too_close_to_tell": 1}, "mean_difference": -0.375, "mean_absolute_difference_as_percent_of_the_mean_size": 15.6, "mean_absolute_difference_in_changes_between_members_as_percent_of_their_mean_size": 11.1}}}]}